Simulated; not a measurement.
{"material": "F-43m ZnTe(110) on P-4m2 Si₃Ge(112) [diamond structure (110)]", "family": "junctions of semiconductors and insulators", "design": {"substrate": "Si3Ge", "film": "ZnTe", "fit": 1}, "method": "One abrupt interface between two stoichiometric slabs in vacuum, at 0 K, with the film strained to the substrate. Indices are on the axes of each space group's standard setting. Each crystal was relaxed beforehand in r²SCAN+rVV10 in VASP. The learned potential PET-MAD ranked its faces and endings, and with D3 chose the arrangement, and but for magnetic metals and some other magnets set the film's thinning and inner displacements and each slab's far face, which DFT holds as they are. r²SCAN+rVV10 in our DFT code (PAW, 480 eV, dipole correction) relaxed up to 6 Å on each side of the interface, and the same atoms of each slab alone, for up to three pairs of endings. The values are those of the pair with the highest work of separation less the cost of its two cuts, which is the potential's less what the bare slabs gain in DFT. Band edges are those of the unstrained bulk crystals in HSE06, plus any spin–orbit shift from r²SCAN in VASP, lined up by the atoms' potentials in each slab's middle, and followed to the interface along any field there.", "check_against_measurements": {"summary": "The valence offsets were compared with published measurements on 103 pairs, whatever face was measured, and the conduction offsets on 40, many of them derived from measured gaps. They were 0.91 and 0.93 eV off (root mean square). Half of the valence offsets were within 0.38 eV, but 19 missed by over 1 eV, and the worst by 3.9 eV. Sorted afterwards, those with a face that is said to be made neutral by a partly filled plane, or with a warning of a field, did no better than predicting no change, and those with a gap of over 6 eV were about 1.2 eV off. The work and the dipole are unchecked. About a fifth of the library was added after this comparison: most of its magnets, ordered alloys and semimetals, every crystal of over 24 atoms, and those with Pr, Nd or a noble gas.", "properties": {"valence offset": {"bar": "missed, with a mean error in a change of 0.92 eV, against a bar of 0.35 and 1.76 for predicting no change", "least_change_taken_as_resolved": "0.95 eV"}, "conduction offset": {"bar": "missed, with a mean error in a change of 0.70 eV, against a bar of 0.35 and 1.42 for predicting no change", "least_change_taken_as_resolved": "0.95 eV"}}}, "known_limit": "Our DFT code often warns that a k-mesh, which is shifted off Γ, lacks the crystal's symmetry. For 107 bulk crystals with that warning, the HSE06 gaps were within 0.1 eV of VASP's. Its effect on the slabs is untested.", "warnings": ["Si₃Ge is a small ordered cell, which stands for a crystal whose mixed atoms are usually disordered. Its gap and band edges may differ from a random one's by a few tenths of an eV.", "Nothing tests how far the two crystals would react in time, or whether this interface could be grown. Other faces, endings or oxygen contents can give very different values."], "caution": "Some of these results are doubtful; see the notes after them.", "substrate": {"formula": "Si3Ge", "space_group": "P-4m2", "lattice_lengths_A": [3.868, 3.868, 5.496], "face": "(112)", "cells_in_the_ending": 1, "outer_planes_before_relaxing": "Si₃Ge, Si₃Ge at 2.0 Å", "on_the_relaxed_bare_face": "each element's outermost atom lies at a depth of 0.0 Å for Ge and 0.3 Å for Si", "hse06_gap_eV": 0.82, "r2scan_rvv10_gap_without_spin_orbit_coupling_eV": 0.47, "spin_orbit_coupling_included": true, "bare_ionisation_energy_eV": 5.23, "bare_electron_affinity_eV": 4.41}, "film": {"formula": "ZnTe", "space_group": "F-43m", "lattice_lengths_A": [6.085, 6.085, 6.085], "face": "(110)", "cells_in_the_ending": 1, "outer_planes_before_relaxing": "ZnTe, ZnTe at 2.2 Å", "on_the_relaxed_bare_face": "each element's outermost atom lies at a depth of 0.0 Å for Te and 0.7 Å for Zn", "note": "The lattice lengths are the unstrained crystal's, and the bare levels the strained film's.", "hse06_gap_eV": 2.03, "r2scan_rvv10_gap_without_spin_orbit_coupling_eV": 1.83, "spin_orbit_coupling_included": true, "bare_ionisation_energy_eV": 5.39, "bare_electron_affinity_eV": 3.36}, "fit": "3 cells of ZnTe(110) on 2 of Si₃Ge(112), with [1-1-2] along [11-1], in 84.8 Å² and 158 atoms; the film is strained by +4.0% and +3.8% in the plane and −2.2% along its normal", "values": {"valence_offset_eV": -0.7, "conduction_offset_eV": 0.51, "work_of_separation_J_per_m2": 1.22, "shortest_distance_across_A": 2.35, "interface_dipole_eV": -0.54, "alignment": "straddling (type I), with the lower conduction edge in Si₃Ge and the higher valence edge in Si₃Ge"}, "standard_errors": {}, "definitions": {"valence_offset_eV": "The film's valence edge less the substrate's.", "conduction_offset_eV": "The film's conduction edge less the substrate's.", "work_of_separation_J_per_m2": "The energy to part the interface into two relaxed slabs, with the film still strained.", "shortest_distance_across_A": "The shortest distance between an atom of the substrate and one of the film.", "interface_dipole_eV": "How far joining raises the film's levels against the substrate's, from where a common vacuum level puts them."}, "search": ["the learned potential PET-MAD, with D3's dispersion, relaxed 32 placings, and has a work of separation of 1.19 J/m² for this one", "Si₃Ge ends, before relaxing and in one cell of its face, in Si₃Ge, Si₃Ge at 2.0 Å", "ZnTe ends, before relaxing and in one cell of its face, in ZnTe, ZnTe at 2.2 Å", "Si₃Ge's indices are on its ordered cell's axes, and its (112) is the (110) face of its parent diamond structure", "the far face of Si₃Ge, away from the interface, is capped with hydrogen, which the count of atoms includes"], "other_endings": [], "bonding": "shortest distance across 2.35 Å (Zn–Ge, the film's atom first); contacts within 1.17 times their covalent radii and 0.7 Å of both atoms' shortest: Zn–Ge 1.2 per nm² at 2.35 Å, Zn–Si 3.5 per nm² at 2.36–2.42 Å, Te–Si 3.5 per nm² at 2.53–2.71 Å, Te–Ge 1.2 per nm² at 2.74 Å", "structure": {"cell_A": [[0.0, 7.754, 0.0], [-10.941, 0.0, 0.0], [0.0, 0.0, 56.0]], "symbols": "Si Ge Si Si Si Ge Si Si Si Ge Si Si Si Ge Si Si Si Ge Si Si Si Ge Si Si Si Ge Si Si Si Ge Si Si Si Ge Si Si Si Ge Si Si Si Ge Si Si Si Ge Si Si H H H H Si Ge Si Si Si Ge Si Si Si Ge Si Si Si Ge Si Si Si Ge Si Si Si Ge Si Si Si Ge Si Si Si Ge Si Si Si Ge Si Si Si Ge Si Si Si Ge Si Si Si Ge Si Si H H H H Zn Te Zn Te Zn Te Zn Te Zn Te Zn Te Zn Te Zn Te Zn Te Zn Te Zn Te Zn Te Zn Te Zn Te Zn Te Zn Te Zn Te Zn Te Zn Te Zn Te Zn Te Zn Te Zn Te Zn Te Zn Te Zn Te Zn Te", "substrate_atoms": 104, "positions_from_the_learned_potential_A": [[-4.06, 3.8, 8.44], [-2.75, 5.78, 8.46], [-2.75, 1.87, 8.47], [-4.12, 7.72, 8.48], [-1.36, 1.85, 10.36], [-5.46, 3.82, 10.37], [-5.47, 7.69, 10.39], [-1.37, 5.77, 10.4], [-4.1, 7.66, 12.29], [-2.74, 1.87, 12.31], [-2.73, 5.75, 12.32], [-4.1, 3.84, 12.33], [-1.37, 5.72, 14.23], [-5.47, 7.68, 14.25], [-5.47, 3.8, 14.25], [-1.37, 1.89, 14.27], [-4.1, 3.79, 16.17], [-2.74, 5.75, 16.19], [-2.74, 1.88, 16.19], [-4.1, 7.71, 16.21], [-1.37, 1.86, 18.11], [-5.47, 3.82, 18.13], [-5.47, 7.7, 18.13], [-1.37, 5.78, 18.14], [-4.1, 7.69, 20.05], [-2.74, 1.89, 20.06], [-2.74, 5.77, 20.06], [-4.1, 3.85, 20.08], [-1.37, 5.76, 21.98], [-5.47, 7.72, 22.0], [-5.47, 3.84, 22.0], [-1.37, 1.92, 22.02], [-4.1, 3.83, 23.92], [-2.74, 5.79, 23.94], [-2.74, 1.91, 23.94], [-4.1, 7.75, 23.96], [-1.32, 1.85, 25.83], [-5.53, 3.85, 25.83], [-5.54, 7.75, 25.84], [-1.29, 5.8, 25.86], [-4.1, 7.71, 27.67], [-2.7, 1.91, 27.74], [-2.81, 5.79, 27.62], [-4.07, 3.84, 27.67], [-1.63, 6.04, 29.59], [-5.37, 7.4, 29.67], [-5.16, 3.7, 29.68], [-1.59, 2.09, 29.85], [-4.94, 3.8, 7.23], [-1.85, 5.8, 7.22], [-1.89, 1.84, 7.25], [-4.99, 7.72, 7.26], [-9.53, 3.8, 8.44], [-8.22, 5.78, 8.46], [-8.22, 1.87, 8.47], [-9.59, 7.72, 8.48], [-6.83, 1.85, 10.36], [-10.94, 3.82, 10.37], [-0.0, 7.69, 10.39], [-6.84, 5.77, 10.4], [-9.57, 7.66, 12.29], [-8.21, 1.87, 12.31], [-8.2, 5.75, 12.32], [-9.57, 3.84, 12.33], [-6.84, 5.72, 14.23], [0.0, 7.68, 14.25], [0.0, 3.8, 14.25], [-6.84, 1.89, 14.27], [-9.57, 3.79, 16.17], [-8.21, 5.75, 16.19], [-8.21, 1.88, 16.19], [-9.57, 7.71, 16.21], [-6.84, 1.86, 18.11], [0.0, 3.82, 18.13], [0.0, 7.7, 18.13], [-6.84, 5.78, 18.14], [-9.57, 7.69, 20.05], [-8.21, 1.89, 20.06], [-8.21, 5.77, 20.06], [-9.57, 3.85, 20.08], [-6.84, 5.76, 21.98], [0.0, 7.72, 22.0], [0.0, 3.84, 22.0], [-6.84, 1.92, 22.02], [-9.57, 3.83, 23.92], [-8.21, 5.79, 23.94], [-8.21, 1.91, 23.94], [-9.57, 7.75, 23.96], [-6.92, 1.91, 25.91], [-10.89, 3.82, 25.93], [-10.88, 7.71, 25.9], [-6.89, 5.82, 25.93], [-9.58, 7.69, 27.91], [-8.2, 1.88, 27.99], [-8.17, 5.76, 27.93], [-9.59, 3.9, 27.98], [-6.76, 5.46, 29.83], [-0.13, 0.15, 29.78], [-0.32, 4.05, 29.72], [-6.51, 1.79, 29.76], [-10.41, 3.8, 7.23], [-7.32, 5.8, 7.22], [-7.36, 1.84, 7.25], [-10.46, 7.72, 7.26], [-4.4, 1.53, 48.1], [-3.26, 7.02, 48.78], [-4.13, 5.79, 46.62], [-3.18, 3.26, 46.56], [-0.48, 7.08, 44.45], [-3.19, 7.12, 44.48], [-4.12, 5.8, 42.37], [-3.18, 3.25, 42.37], [-4.12, 1.92, 40.26], [-3.18, 7.13, 40.26], [-4.12, 5.8, 38.16], [-3.18, 3.25, 38.16], [-4.1, 1.91, 36.04], [-3.2, 7.11, 35.96], [-4.12, 5.74, 33.85], [-3.17, 3.24, 33.85], [-3.45, 2.88, 31.21], [-3.36, 6.93, 31.45], [-8.05, 4.12, 48.1], [-6.91, 1.86, 48.78], [-7.78, 0.63, 46.62], [-6.83, 5.85, 46.56], [-4.13, 1.91, 44.45], [-6.84, 1.95, 44.48], [-7.76, 0.63, 42.37], [-6.82, 5.84, 42.37], [-7.76, 4.5, 40.26], [-6.82, 1.96, 40.26], [-7.76, 0.63, 38.16], [-6.82, 5.84, 38.16], [-7.74, 4.51, 36.1], [-6.8, 2.0, 36.09], [-7.84, 0.59, 34.13], [-6.8, 5.91, 34.04], [-7.66, 4.7, 31.88], [-6.96, 2.15, 32.21], [-0.75, 6.7, 48.1], [-10.56, 4.44, 48.78], [-0.48, 3.21, 46.62], [-10.48, 0.68, 46.56], [-7.77, 4.5, 44.45], [-10.48, 4.54, 44.48], [-0.47, 3.21, 42.37], [-10.47, 0.67, 42.37], [-0.47, 7.09, 40.26], [-10.47, 4.55, 40.26], [-0.47, 3.21, 38.16], [-10.47, 0.67, 38.16], [-0.54, 7.03, 36.16], [-10.45, 4.56, 36.08], [-0.55, 3.19, 34.09], [-10.49, 0.69, 34.16], [-10.53, 7.18, 31.94], [-10.32, 4.53, 32.08]], "relaxed_positions_A": [[-4.06, 3.8, 8.44], [-2.75, 5.78, 8.46], [-2.75, 1.87, 8.47], [-4.12, 7.72, 8.48], [-1.36, 1.85, 10.36], [-5.46, 3.82, 10.37], [-5.47, 7.69, 10.39], [-1.37, 5.77, 10.4], [-4.1, 7.66, 12.29], [-2.74, 1.87, 12.31], [-2.73, 5.75, 12.32], [-4.1, 3.84, 12.33], [-1.37, 5.72, 14.23], [-5.47, 7.68, 14.25], [-5.47, 3.8, 14.25], [-1.37, 1.89, 14.27], [-4.1, 3.79, 16.17], [-2.74, 5.75, 16.19], [-2.74, 1.88, 16.19], [-4.1, 7.71, 16.21], [-1.37, 1.86, 18.11], [-5.47, 3.82, 18.13], [-5.47, 7.7, 18.13], [-1.37, 5.78, 18.14], [-4.1, 7.69, 20.05], [-2.74, 1.89, 20.06], [-2.74, 5.77, 20.06], [-4.1, 3.85, 20.08], [-1.37, 5.76, 21.98], [-5.47, 7.72, 22.0], [-5.47, 3.84, 22.0], [-1.37, 1.92, 22.02], [-4.1, 3.83, 23.92], [-2.74, 5.79, 23.94], [-2.74, 1.91, 23.94], [-4.1, 7.75, 23.96], [-1.32, 1.85, 25.84], [-5.53, 3.85, 25.83], [-5.54, 7.75, 25.85], [-1.29, 5.8, 25.86], [-4.11, 7.71, 27.69], [-2.7, 1.91, 27.76], [-2.81, 5.79, 27.62], [-4.08, 3.83, 27.67], [-1.61, 6.03, 29.58], [-5.38, 7.41, 29.69], [-5.16, 3.73, 29.71], [-1.58, 2.07, 29.87], [-4.94, 3.8, 7.23], [-1.85, 5.8, 7.22], [-1.89, 1.84, 7.25], [-4.99, 7.72, 7.26], [-9.53, 3.8, 8.44], [-8.22, 5.78, 8.46], [-8.22, 1.87, 8.47], [-9.59, 7.72, 8.48], [-6.83, 1.85, 10.36], [-10.94, 3.82, 10.37], [-0.0, 7.69, 10.39], [-6.84, 5.77, 10.4], [-9.57, 7.66, 12.29], [-8.21, 1.87, 12.31], [-8.2, 5.75, 12.32], [-9.57, 3.84, 12.33], [-6.84, 5.72, 14.23], [0.0, 7.68, 14.25], [0.0, 3.8, 14.25], [-6.84, 1.89, 14.27], [-9.57, 3.79, 16.17], [-8.21, 5.75, 16.19], [-8.21, 1.88, 16.19], [-9.57, 7.71, 16.21], [-6.84, 1.86, 18.11], [0.0, 3.82, 18.13], [0.0, 7.7, 18.13], [-6.84, 5.78, 18.14], [-9.57, 7.69, 20.05], [-8.21, 1.89, 20.06], [-8.21, 5.77, 20.06], [-9.57, 3.85, 20.08], [-6.84, 5.76, 21.98], [0.0, 7.72, 22.0], [0.0, 3.84, 22.0], [-6.84, 1.92, 22.02], [-9.57, 3.83, 23.92], [-8.21, 5.79, 23.94], [-8.21, 1.91, 23.94], [-9.57, 7.75, 23.96], [-6.92, 1.91, 25.91], [-10.89, 3.81, 25.93], [-10.87, 7.71, 25.91], [-6.88, 5.81, 25.93], [-9.57, 7.69, 27.91], [-8.2, 1.89, 28.0], [-8.16, 5.77, 27.93], [-9.59, 3.9, 27.97], [-6.76, 5.47, 29.84], [-0.13, 0.14, 29.79], [-0.31, 4.03, 29.72], [-6.5, 1.81, 29.78], [-10.41, 3.8, 7.23], [-7.32, 5.8, 7.22], [-7.36, 1.84, 7.25], [-10.46, 7.72, 7.26], [-4.41, 1.54, 48.1], [-3.27, 7.03, 48.78], [-4.14, 5.8, 46.62], [-3.19, 3.27, 46.57], [-0.49, 7.09, 44.45], [-3.2, 7.13, 44.48], [-4.12, 5.8, 42.37], [-3.18, 3.26, 42.37], [-4.12, 1.93, 40.27], [-3.18, 7.14, 40.27], [-4.12, 5.8, 38.16], [-3.18, 3.26, 38.16], [-4.11, 1.91, 36.02], [-3.22, 7.11, 35.98], [-4.12, 5.72, 33.82], [-3.18, 3.23, 33.86], [-3.43, 2.89, 31.19], [-3.34, 6.92, 31.46], [-8.05, 4.13, 48.1], [-6.92, 1.86, 48.78], [-7.78, 0.63, 46.62], [-6.84, 5.85, 46.57], [-4.13, 1.92, 44.45], [-6.84, 1.96, 44.48], [-7.77, 0.64, 42.37], [-6.83, 5.85, 42.37], [-7.77, 4.51, 40.27], [-6.83, 1.97, 40.27], [-7.77, 0.64, 38.16], [-6.83, 5.85, 38.16], [-7.75, 4.51, 36.08], [-6.8, 2.0, 36.11], [-7.84, 0.6, 34.11], [-6.8, 5.92, 34.05], [-7.68, 4.73, 31.89], [-6.94, 2.18, 32.24], [-0.76, 6.71, 48.1], [-10.56, 4.45, 48.78], [-0.49, 3.22, 46.62], [-10.49, 0.68, 46.57], [-7.78, 4.5, 44.45], [-10.49, 4.55, 44.48], [-0.48, 3.22, 42.37], [-10.48, 0.68, 42.37], [-0.48, 7.1, 40.27], [-10.48, 4.55, 40.27], [-0.48, 3.22, 38.16], [-10.48, 0.68, 38.16], [-0.55, 7.03, 36.15], [-10.45, 4.55, 36.09], [-0.56, 3.19, 34.07], [-10.5, 0.7, 34.17], [-10.52, 7.17, 31.95], [-10.32, 4.52, 32.09]], "largest_force_eV_per_A": 0.022}, "notes_on_the_results": {"warnings": ["Alone, the slab of Si₃Ge has states deep in its gap, as a face that isn't fully reconstructed does. Its bare levels, the dipole and the work may therefore be far from a real surface's, and so may the line-up where the crystals hardly bond.", "The joined cell has rearranged, moving an atom of Zn in ZnTe by 1.4 Å, and another search could end elsewhere.", "The crystals have begun to react or mix, and the values include that. These atoms have lost at least half of their shortest bonds to their own crystal, and are bonded to the other: 1 Zn of ZnTe (from Te to Si) and 1 Te of ZnTe (from Zn to Si)."]}, "run_times": ["structure search with the learned potential PET-MAD and D3 (158 atoms): 490 s on 16 vCPUs (AMD EPYC).", "r²SCAN+rVV10 potentials and edges of a bulk crystal in our DFT code, 2 runs (2 to 4 atoms): 4 s each on 16 vCPUs (AMD EPYC).", "HSE06 band edges of a bulk crystal in our DFT code, 2 runs (2 to 4 atoms): 7 to 26 s each on 16 vCPUs (AMD EPYC, Intel Xeon).", "r²SCAN+rVV10 relaxation of a slab in our DFT code, 3 runs (54 to 158 atoms): 37 to 269 s each on 16 vCPUs (AMD EPYC, Intel Xeon).", "r²SCAN+rVV10 single point of a slab in our DFT code, 3 runs (54 to 158 atoms): 62 to 204 s each on 16 vCPUs (AMD EPYC, Intel Xeon)."]}